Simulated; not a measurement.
{"subject": "a clean grain boundary", "material": "WSi2 (C11b)", "boundary": "Σ5 (210)[001] symmetric tilt boundary", "method": "Plane-wave PAW DFT in our DFT code, at 0 K, without vibrations or spin–orbit coupling. The cell is a periodic bicrystal of 108 atoms, with two equivalent boundaries about 13 Å apart. r²SCAN relaxed its atoms (to 0.01 eV/Å, from a shaken start in place of the program's test for saddles) and its third vector, with the other two held at r²SCAN's bulk lattice. The boundary's energy is the bicrystal's excess over the perfect crystal, on the same k-points in the plane. The work of separation is the energy to part one boundary into two faces in the same repeat, so it has no plastic work and no larger reconstruction. The faces are as the cut leaves them, and may keep part of the boundary. r²SCAN relaxed the faces on a coarser mesh, and their energy is on the bicrystal's. The values in PBEsol and RPBE are single points on r²SCAN's structures, scaled evenly to each method's own bulk volume. The bicrystal's mesh has 60 k-points, a Gaussian smearing of 0.15 eV is extrapolated to none, and the smooth cutoff's middle is 450 eV in r²SCAN, 450 eV in PBEsol and 450 eV in RPBE. The search for lower electronic states was on for these energies.", "search": "Potentials only proposed the structures. 326 trials, many with annealing, varied the grains' slide and the boundary's number of atoms, in repeats of up to 2 coincidence cells, at the crystal's own composition. Most ran on the learned potential NEP89, and the learned potential PET-MAD ranked the best. The first two searches, which were independent, ended on the same energy. r²SCAN relaxed 4 candidates, and this is the lowest that ended soundly, or the simplest within 0.003 J/m² plus 0.7% of it. The cut is the weakest that the potential found among 107 flat and wavy ones.", "lab_check": "Our energies of conducting compounds' boundaries have no lab check, as we found no usable measurement.", "our_tests": "These are of samples from all our crystals. Of 62 boundaries searched again, about three times as long and from other seeds, 4 fell by 3 to 5% in energy and no other by over 1%. In 30, grains 1.7 times as thick changed the energy by 1.3% on average (at most 6.5%), and the excess volume by 0.03 Å (10% of its mean). Relaxing 13 again, with no symmetry and the program's own tolerances and test for saddles, left 12 within 0.5%, while one grain of the other transformed. On six, VASP's r²SCAN was within 3% of our DFT code's in the work of separation, and in the energy within 4%, or 0.003 J/m² for a twin of 0.02.", "doubts": ["Its work of separation is an upper bound, as a larger repeat or a further search may find a weaker cut."], "geometry": {"relation": "The upper grain is the lower one turned by 180° about the boundary's normal.", "disorientation_deg": 36.9, "lower_grain's_directions": {"x": "[001]", "y": "[1-20]"}, "r²SCAN_lattice_constants_A": [3.212, 3.212, 7.804], "in_series": ["symmetric tilt about [001], at 53.1° (the tilt angle, which is 0° on (100))", "twins by 180° about the boundary's normal"]}, "boundary_energy_J_m2": {"r²SCAN": 1.749, "PBEsol": 1.703, "RPBE": 1.521}, "work_of_separation_J_m2": {"r²SCAN": 3.49, "PBEsol": 3.83, "RPBE": 3.02}, "agreement": "The methods agree on the sign of the boundary's energy, and span 13% of r²SCAN's value. The methods agree on the sign of the work of separation, and span 23% of r²SCAN's value.", "r²SCAN_form": {"about": "A bond joins unlike atoms within 3.27 Å, so any between like atoms go uncounted. An atom is disturbed if its nearest shells, of twelve or more atoms, lie, as a root mean square, over a tenth of the shortest bond from their places in either grain. A hole's radius is the distance from its middle to the nearest nucleus. Counts are for one boundary.", "excess_volume_A3_per_A2": 0.17, "repeat_in_coincidence_cells": 1, "repeat's_area_A2": 56.0, "the_boundary's_plane_is": "no mirror or glide plane", "disturbed_atoms_per_nm2": 42.8, "net_bonds_missing_per_nm2": 14.3, "bonds_cut_in_separation_per_nm2": 14.3, "shortest_distances_A": {"bicrystal": {"Si–Si": 2.46, "Si–W": 2.45, "W–W": 2.97}, "bulk": {"Si–Si": 2.58, "Si–W": 2.61, "W–W": 3.21}}, "roomiest_hole's_radius_A": {"bicrystal": 2.08, "bulk": 1.74}}, "r²SCAN_sites": {"about": "The 12 most disturbed of the boundary's unlike sites, and then the bulk's.", "columns": ["element", "height_over_the_boundary_A", "in_each_repeat", "bonds", "shortest_bond_A", "mean_bond_A", "voronoi_volume_A3", "bader_charge_e"], "rows": [["Si", 0.57, 2, 4, 2.55, 2.59, 14.0, -0.15], ["W", 0.52, 2, 8, 2.45, 2.53, 13.7, 0.07], ["Si", 0.57, 2, 4, 2.49, 2.55, 14.1, -0.09], ["Si", 1.16, 2, 5, 2.45, 2.58, 13.8, -0.05], ["W", 1.26, 2, 9, 2.49, 2.59, 13.9, 0.13], ["Si", 1.19, 2, 4, 2.52, 2.6, 13.7, -0.02], ["W", 1.91, 2, 9, 2.57, 2.62, 14.5, 0.26], ["Si", 1.85, 2, 5, 2.55, 2.62, 14.5, -0.08], ["Si", 1.85, 2, 4, 2.6, 2.63, 14.6, -0.01], ["W", 2.65, 2, 10, 2.56, 2.59, 13.2, 0.06], ["Si", 2.59, 2, 5, 2.57, 2.6, 13.2, -0.08], ["Si", 2.59, 2, 5, 2.56, 2.6, 13.2, -0.06], ["W", "bulk", null, 10, 2.61, 2.61, 13.4, 0.1], ["Si", "bulk", null, 5, 2.61, 2.61, 13.4, -0.05]]}, "r²SCAN_other_forms": [{"repeat_in_coincidence_cells": 2, "boundary_energy_J_m2": 2.101, "excess_volume_A3_per_A2": 0.32}, {"repeat_in_coincidence_cells": 1, "boundary_energy_J_m2": 2.175, "excess_volume_A3_per_A2": 0.48}], "r²SCAN_structure": {"about": "The relaxed bicrystal, in Cartesian Å. One boundary lies at z = 13.10, and the other at about 0.", "cell": [[7.804, 0.0, 0.0], [0.0, 7.181, 0.0], [0.0, 0.0, 26.196]], "atoms": ["W 2.99 5.08 0.52", "Si 0.44 5.04 0.57", "Si 5.55 5.08 0.57", "Si 1.70 7.07 1.16", "Si 4.30 7.13 1.19", "W 6.88 7.15 1.26", "Si 0.37 2.27 1.85", "Si 5.60 2.23 1.85", "W 3.01 2.18 1.91", "Si 1.71 4.29 2.59", "Si 4.29 4.30 2.59", "W 6.90 4.34 2.65", "Si 0.40 6.49 3.33", "W 2.99 6.48 3.34", "Si 5.59 6.49 3.35", "Si 1.70 1.45 3.99", "Si 4.29 1.44 4.01", "W 6.91 1.45 4.04", "Si 5.60 3.58 4.76", "W 3.00 3.59 4.76", "Si 0.39 3.59 4.77", "Si 1.71 5.75 5.47", "Si 4.29 5.74 5.48", "W 6.90 5.74 5.48", "Si 0.39 0.72 6.18", "W 3.00 0.72 6.18", "Si 5.61 0.72 6.19", "Si 1.71 2.87 6.91", "W 6.90 2.87 6.91", "Si 4.29 2.87 6.92", "W 2.99 5.03 7.62", "Si 0.39 5.03 7.62", "Si 5.61 5.03 7.62", "Si 4.29 7.18 8.33", "W 6.90 7.18 8.33", "Si 1.70 0.01 8.33", "W 3.01 2.14 9.06", "Si 0.39 2.15 9.09", "Si 5.60 2.14 9.11", "Si 1.69 4.29 9.75", "W 6.89 4.30 9.75", "Si 4.30 4.29 9.77", "W 3.00 6.43 10.45", "Si 0.39 6.47 10.51", "Si 5.61 6.48 10.51", "W 6.91 1.41 11.19", "Si 1.70 1.36 11.25", "Si 4.27 1.32 11.25", "W 2.98 3.62 11.84", "Si 0.40 3.64 11.91", "Si 5.60 3.70 11.94", "Si 1.65 5.70 12.52", "Si 4.34 5.73 12.53", "W 6.89 5.69 12.58", "W 4.81 2.10 13.61", "Si 7.37 2.14 13.66", "Si 2.25 2.11 13.67", "Si 6.11 0.11 14.26", "Si 3.50 0.05 14.29", "W 0.92 0.03 14.36", "Si 7.43 4.91 14.95", "Si 2.20 4.95 14.95", "W 4.80 5.00 15.01", "Si 6.10 2.89 15.69", "Si 3.52 2.88 15.69", "W 0.91 2.84 15.75", "Si 7.40 0.70 16.42", "W 4.81 0.71 16.44", "Si 2.21 0.69 16.44", "Si 6.11 5.73 17.09", "Si 3.51 5.74 17.11", "W 0.90 5.74 17.14", "Si 2.20 3.60 17.86", "W 4.80 3.59 17.86", "Si 7.41 3.59 17.87", "Si 6.10 1.44 18.57", "Si 3.52 1.44 18.57", "W 0.91 1.44 18.58", "Si 7.42 6.46 19.28", "W 4.81 6.46 19.28", "Si 2.20 6.46 19.29", "Si 6.10 4.31 20.01", "W 0.90 4.31 20.01", "Si 3.52 4.31 20.02", "W 4.81 2.15 20.72", "Si 2.20 2.16 20.72", "Si 7.42 2.15 20.72", "Si 3.51 0.00 21.43", "W 0.90 0.00 21.43", "Si 6.10 7.17 21.43", "W 4.80 5.04 22.16", "Si 7.42 5.04 22.19", "Si 2.20 5.04 22.20", "Si 6.12 2.90 22.85", "W 0.91 2.89 22.85", "Si 3.50 2.90 22.87", "W 4.81 0.75 23.54", "Si 7.42 0.71 23.61", "Si 2.20 0.70 23.61", "W 0.90 5.77 24.29", "Si 6.10 5.82 24.34", "Si 3.53 5.86 24.35", "W 4.82 3.56 24.94", "Si 7.40 3.54 25.00", "Si 2.20 3.48 25.04", "Si 6.15 1.49 25.62", "Si 3.46 1.45 25.63", "W 0.91 1.49 25.68"]}, "run_times": ["search for the boundary's low forms, on the learned potential NEP89 (in LAMMPS) and the learned potential PET-MAD, 2 runs: 482 to 501 s each on 16 vCPUs (AMD EPYC).", "r²SCAN relaxation of the bulk, in our DFT code (3 atoms): 136 s on 16 vCPUs (AMD EPYC).", "r²SCAN relaxation of one form of the boundary, with single points of it and of the perfect crystal, in our DFT code, 3 runs (102 to 108 atoms): 298 to 699 s each on 16 vCPUs (AMD EPYC, Intel Xeon).", "r²SCAN relaxation of one form of the boundary, with single points of it and of the perfect crystal, in our DFT code (204 atoms): 414 s on 32 vCPUs (AMD EPYC).", "r²SCAN single points of the bicrystal and the perfect crystal, in our DFT code, 3 runs (102 to 204 atoms): 310 to 1,095 s each on 32 vCPUs (AMD EPYC).", "search for the weakest cut, on the learned potential PET-MAD (108 atoms): 76 s on 16 vCPUs (AMD EPYC).", "r²SCAN relaxation and single point of the cleaved cell, in our DFT code (108 atoms): 543 s on 32 vCPUs (Intel Xeon).", "PBEsol relaxation of the bulk, in our DFT code (3 atoms): 106 s on 16 vCPUs (AMD EPYC).", "PBEsol single points of the bicrystal and the perfect crystal, in our DFT code (108 atoms): 301 s on 16 vCPUs (Intel Xeon).", "PBEsol single point of the cleaved cell, in our DFT code (108 atoms): 191 s on 32 vCPUs (AMD EPYC).", "RPBE relaxation of the bulk, in our DFT code (3 atoms): 105 s on 16 vCPUs (AMD EPYC).", "RPBE single points of the bicrystal and the perfect crystal, in our DFT code (108 atoms): 343 s on 16 vCPUs (AMD EPYC).", "RPBE single point of the cleaved cell, in our DFT code (108 atoms): 179 s on 32 vCPUs (AMD EPYC)."]}